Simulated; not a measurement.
{"formula": "La2ZnGa3", "space_group": "Fmmm", "property": "magnetic ground state among collinear orders", "method": {"name": "r²SCAN", "program": "dft", "known_error": "On metals with no moment on V to Ni or in an f shell in our tests, it told rightly whether a magnet has a net moment or is an antiferromagnet in 4 of 7, gave moments to 7 of 18 that have no magnetic order, and made weak magnets' moments several times too large. Its competing phases and elements may have used any of our builds. Put on one zero, their energies agreed within 0.13 meV per atom in nine of ten, but about one magnetic run in fifty ended in another state."}, "notes": ["The moments are spins alone, and a site's is that within a sphere whose radius is about 0.4 of its atom's shortest bond.", "A label such as La1 counts that element's sites, in the structure's order.", "The polarisation is averaged over about 0.1 eV."], "caution": "Some of these results are doubtful; see the notes after them.", "structure": {"cell": {"a": 8.858, "b": 8.661, "c": 14.965}, "sites": [["La", "8f", 0.25, 0.25, 0.25], ["La", "8g", 0.2487, 0, 0], ["Zn", "8i", 0, 0, 0.3332], ["Ga", "8i", 0, 0, 0.1669], ["Ga", "16m", 0, 0.2494, 0.4165]], "relaxed_in": "r²SCAN", "starting_structure": "a guess, made by putting other elements into a known structure and scaling its cell"}, "values": {"magnetic_order": "ferromagnetic", "kind_of_order_is_decided_in_this_method": true, "net_moment_μB_per_formula_unit": 0.34, "magnetisation_T": 0.028, "site_moments_μB": {"La1": 0.06}, "spin_polarisation_at_fermi_level_percent": 3, "list_of_orders": [{"order": "parallel spins", "energy_meV_per_magnetic_atom": 0}, {"order": "no moments", "energy_meV_per_magnetic_atom": 10.5}]}, "ground_state": {"method": "r²SCAN", "program": "dft", "energy_above_hull_meV_per_atom": 17}, "notes_on_the_results": {"notes": ["By their coarse meshes of k-points, the list's energies can be several meV off.", "The crystal's relaxation moved far from the starting structure.", "DFT often gives a metal weak moments that the real one lacks, so this one's may not be real.", "This is the lowest state found from seven collinear starts. The list's distances and energies, per magnetic atom, are from rougher runs with fewer k-points, on the structure relaxed from parallel spins. With the full k-points, and relaxed only where that promised a gain, the best other state lies 6.9 meV per magnetic atom higher. Most of the moment lies outside the spheres of the atoms that count as magnetic, so these energies aren't couplings between those atoms' spins. The atoms that count as magnetic here are half of the La."]}}